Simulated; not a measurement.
{"series": "Selective deposition: each precursor on a layer of triazole [1,2,4-triazole] on amorphous Al₂O₃ with 7.2 OH per nm²", "what_changes": "the precursor", "about": "These values are gathered from the members' own records, and the series may have further members that aren't given here. A pair of members is compared in the methods that have both. The methods disagree on it if two put it in opposite orders, each by more than any stated margin, and it's otherwise too close to tell if one is within that margin. Signs are counted likewise. A percentage is null where the mean size is within the margin. Agreement between methods doesn't show that they're right.", "quantities": [{"quantity": "the whole precursor's adsorption energy on the full layer, in eV", "methods_and_checks": ["Plane-wave PAW DFT on slabs in the DFT code. Learned potentials proposed the structures, r²SCAN+rVV10 converged them, and any other method is a single point on those. Energies have no zero-point terms. Each member has the fastest of its searched reactions, by transition-state theory at 250 °C and 10 Pa, so the sort can change along the series. A product can fall back until its by-product leaves, or until a further step uses it up, which is assumed to take a second. An H atom that splits off an arriving molecule on a metal is assumed not to return. The layer is one packing in a small periodic cell, on an ideal slab, and a missing molecule repeats in every cell. A real layer has a range of gaps, and boundaries and dirt, and can spread aside to make room. A co-reactant can also change it, as by hydrolysing a silane's remaining ligands. So these numbers don't say whether a real film grows. No barrier in a layer has been checked against a measurement. Forty cases on layers were searched again, from another seed and with twice the effort. In r²SCAN+rVV10, 76 bound states moved by 0.06 eV on average (5% of the binding), and three were lower by 0.2 to 0.9 eV. 126 reactions' tops moved by 0.15 eV (13% of their mean distance from the gas's level): 12 were lower by 0.2 to 1.3 eV, and 14 higher by 0.2 to 1.0. So the fastest rate at 250 °C moved over a hundredfold on 17 of 75 faces. Both searches share their potentials and their rules for sites, and can miss the same path. These are calculated steps on ideal slabs, and no forecast of whether or where a film grows, even where the methods agree. A rule that we built on such steps called 22 of 50 published cases of selective deposition rightly (44%), where always saying “no selectivity” gets 25."], "members": [{"member": "Mo(CO)₆ [hexacarbonylmolybdenum]", "r²SCAN+rVV10": -0.79, "rev-vdW-DF2": -0.64, "optB88-vdW": -0.95, "HSE06-D3(BJ)": -0.85, "ωB97M-V": -0.87}, {"member": "MoCl₅ [molybdenum pentachloride]", "r²SCAN+rVV10": -1.7, "rev-vdW-DF2": -1.53, "optB88-vdW": -1.75, "HSE06-D3(BJ)": -1.76}, {"member": "MoO₂Cl₂ [dichlorodioxomolybdenum]", "r²SCAN+rVV10": -1.37, "rev-vdW-DF2": -1.14, "optB88-vdW": -1.37, "HSE06-D3(BJ)": -1.39}], "agreement": {"margin": 0.1, "all methods": {"on_each_member's_sign": {"agree": 3, "disagree": 0}, "on_each_pair's_order": {"agree": 3, "disagree": 0}}, "rev-vdW-DF2 against r²SCAN+rVV10": {"on_each_member's_sign": {"agree": 3, "disagree": 0}, "on_each_pair's_order": {"agree": 3, "disagree": 0}, "mean_difference": 0.183, "mean_absolute_difference_as_percent_of_the_mean_size": 14.2, "mean_absolute_difference_in_changes_between_members_as_percent_of_their_mean_size": 8.8}, "optB88-vdW against r²SCAN+rVV10": {"on_each_member's_sign": {"agree": 3, "disagree": 0}, "on_each_pair's_order": {"agree": 3, "disagree": 0}, "mean_difference": -0.07, "mean_absolute_difference_as_percent_of_the_mean_size": 5.4, "mean_absolute_difference_in_changes_between_members_as_percent_of_their_mean_size": 17.6}, "HSE06-D3(BJ) against r²SCAN+rVV10": {"on_each_member's_sign": {"agree": 3, "disagree": 0}, "on_each_pair's_order": {"agree": 3, "disagree": 0}, "mean_difference": -0.0467, "mean_absolute_difference_as_percent_of_the_mean_size": 3.6, "mean_absolute_difference_in_changes_between_members_as_percent_of_their_mean_size": 4.4}}}, {"quantity": "the energy of the fastest reaction's top on the full layer, from the reactants, in eV", "methods_and_checks": ["Plane-wave PAW DFT on slabs in the DFT code. Learned potentials proposed the structures, r²SCAN+rVV10 converged them, and any other method is a single point on those. Energies have no zero-point terms. Each member has the fastest of its searched reactions, by transition-state theory at 250 °C and 10 Pa, so the sort can change along the series. A product can fall back until its by-product leaves, or until a further step uses it up, which is assumed to take a second. An H atom that splits off an arriving molecule on a metal is assumed not to return. The layer is one packing in a small periodic cell, on an ideal slab, and a missing molecule repeats in every cell. A real layer has a range of gaps, and boundaries and dirt, and can spread aside to make room. A co-reactant can also change it, as by hydrolysing a silane's remaining ligands. So these numbers don't say whether a real film grows. No barrier in a layer has been checked against a measurement. Forty cases on layers were searched again, from another seed and with twice the effort. In r²SCAN+rVV10, 76 bound states moved by 0.06 eV on average (5% of the binding), and three were lower by 0.2 to 0.9 eV. 126 reactions' tops moved by 0.15 eV (13% of their mean distance from the gas's level): 12 were lower by 0.2 to 1.3 eV, and 14 higher by 0.2 to 1.0. So the fastest rate at 250 °C moved over a hundredfold on 17 of 75 faces. Both searches share their potentials and their rules for sites, and can miss the same path. These are calculated steps on ideal slabs, and no forecast of whether or where a film grows, even where the methods agree. A rule that we built on such steps called 22 of 50 published cases of selective deposition rightly (44%), where always saying “no selectivity” gets 25."], "members": [{"member": "Mo(CO)₆ [hexacarbonylmolybdenum]", "note": "Mo(CO)₆ → Mo(CO)₅* + CO.", "r²SCAN+rVV10": 0.75, "rev-vdW-DF2": 0.9, "optB88-vdW": 0.51, "HSE06-D3(BJ)": 0.75, "ωB97M-V": 0.73}, {"member": "MoCl₅ [molybdenum pentachloride]", "note": "O–H* + MoCl₅ → O–MoCl₄* + HCl.", "r²SCAN+rVV10": -0.42, "rev-vdW-DF2": -0.23, "optB88-vdW": -0.5, "HSE06-D3(BJ)": -0.51}, {"member": "MoO₂Cl₂ [dichlorodioxomolybdenum]", "note": "O–H* + MoO₂Cl₂ → O–MoO₂Cl* + HCl. Its top is a constrained structure, and no saddle.", "r²SCAN+rVV10": -0.39, "rev-vdW-DF2": -0.17, "optB88-vdW": -0.39, "HSE06-D3(BJ)": -0.35}], "agreement": {"margin": 0.1, "all methods": {"on_each_member's_sign": {"agree": 3, "disagree": 0}, "on_each_pair's_order": {"agree": 2, "disagree": 0, "too_close_to_tell": 1}}, "rev-vdW-DF2 against r²SCAN+rVV10": {"on_each_member's_sign": {"agree": 3, "disagree": 0}, "on_each_pair's_order": {"agree": 2, "disagree": 0, "too_close_to_tell": 1}, "mean_difference": 0.187, "mean_absolute_difference_as_percent_of_the_mean_size": 35.9, "mean_absolute_difference_in_changes_between_members_as_percent_of_their_mean_size": 6.0}, "optB88-vdW against r²SCAN+rVV10": {"on_each_member's_sign": {"agree": 3, "disagree": 0}, "on_each_pair's_order": {"agree": 2, "disagree": 0, "too_close_to_tell": 1}, "mean_difference": -0.107, "mean_absolute_difference_as_percent_of_the_mean_size": 20.5, "mean_absolute_difference_in_changes_between_members_as_percent_of_their_mean_size": 20.5}, "HSE06-D3(BJ) against r²SCAN+rVV10": {"on_each_member's_sign": {"agree": 3, "disagree": 0}, "on_each_pair's_order": {"agree": 2, "disagree": 0, "too_close_to_tell": 1}, "mean_difference": -0.0167, "mean_absolute_difference_as_percent_of_the_mean_size": 8.3, "mean_absolute_difference_in_changes_between_members_as_percent_of_their_mean_size": 11.1}}}, {"quantity": "the whole precursor's adsorption energy on the layer with one molecule missing, in eV", "methods_and_checks": ["Plane-wave PAW DFT on slabs in the DFT code. Learned potentials proposed the structures, r²SCAN+rVV10 converged them, and any other method is a single point on those. Energies have no zero-point terms. Each member has the fastest of its searched reactions, by transition-state theory at 250 °C and 10 Pa, so the sort can change along the series. A product can fall back until its by-product leaves, or until a further step uses it up, which is assumed to take a second. An H atom that splits off an arriving molecule on a metal is assumed not to return. The layer is one packing in a small periodic cell, on an ideal slab, and a missing molecule repeats in every cell. A real layer has a range of gaps, and boundaries and dirt, and can spread aside to make room. A co-reactant can also change it, as by hydrolysing a silane's remaining ligands. So these numbers don't say whether a real film grows. No barrier in a layer has been checked against a measurement. Forty cases on layers were searched again, from another seed and with twice the effort. In r²SCAN+rVV10, 76 bound states moved by 0.06 eV on average (5% of the binding), and three were lower by 0.2 to 0.9 eV. 126 reactions' tops moved by 0.15 eV (13% of their mean distance from the gas's level): 12 were lower by 0.2 to 1.3 eV, and 14 higher by 0.2 to 1.0. So the fastest rate at 250 °C moved over a hundredfold on 17 of 75 faces. Both searches share their potentials and their rules for sites, and can miss the same path. These are calculated steps on ideal slabs, and no forecast of whether or where a film grows, even where the methods agree. A rule that we built on such steps called 22 of 50 published cases of selective deposition rightly (44%), where always saying “no selectivity” gets 25."], "members": [{"member": "Mo(CO)₆ [hexacarbonylmolybdenum]", "r²SCAN+rVV10": -0.65, "rev-vdW-DF2": -0.47, "optB88-vdW": -0.76, "HSE06-D3(BJ)": -0.67, "ωB97M-V": -0.68}, {"member": "MoCl₅ [molybdenum pentachloride]", "r²SCAN+rVV10": -1.75, "rev-vdW-DF2": -1.58, "optB88-vdW": -1.84, "HSE06-D3(BJ)": -1.89}, {"member": "MoO₂Cl₂ [dichlorodioxomolybdenum]", "r²SCAN+rVV10": -1.43, "rev-vdW-DF2": -1.25, "optB88-vdW": -1.46, "HSE06-D3(BJ)": -1.55, "ωB97M-V": -1.43}], "agreement": {"margin": 0.1, "all methods": {"on_each_member's_sign": {"agree": 3, "disagree": 0}, "on_each_pair's_order": {"agree": 3, "disagree": 0}}, "rev-vdW-DF2 against r²SCAN+rVV10": {"on_each_member's_sign": {"agree": 3, "disagree": 0}, "on_each_pair's_order": {"agree": 3, "disagree": 0}, "mean_difference": 0.177, "mean_absolute_difference_as_percent_of_the_mean_size": 13.8, "mean_absolute_difference_in_changes_between_members_as_percent_of_their_mean_size": 0.9}, "optB88-vdW against r²SCAN+rVV10": {"on_each_member's_sign": {"agree": 3, "disagree": 0}, "on_each_pair's_order": {"agree": 3, "disagree": 0}, "mean_difference": -0.0767, "mean_absolute_difference_as_percent_of_the_mean_size": 6.0, "mean_absolute_difference_in_changes_between_members_as_percent_of_their_mean_size": 7.3}, "HSE06-D3(BJ) against r²SCAN+rVV10": {"on_each_member's_sign": {"agree": 3, "disagree": 0}, "on_each_pair's_order": {"agree": 3, "disagree": 0}, "mean_difference": -0.0933, "mean_absolute_difference_as_percent_of_the_mean_size": 7.3, "mean_absolute_difference_in_changes_between_members_as_percent_of_their_mean_size": 10.9}, "ωB97M-V against r²SCAN+rVV10": {"on_each_member's_sign": {"agree": 2, "disagree": 0}, "on_each_pair's_order": {"agree": 1, "disagree": 0}, "mean_difference": -0.015, "mean_absolute_difference_as_percent_of_the_mean_size": 1.4, "mean_absolute_difference_in_changes_between_members_as_percent_of_their_mean_size": 3.8}}}, {"quantity": "the energy of the fastest reaction's top on the layer with one molecule missing, from the reactants, in eV", "methods_and_checks": ["Plane-wave PAW DFT on slabs in the DFT code. Learned potentials proposed the structures, r²SCAN+rVV10 converged them, and any other method is a single point on those. Energies have no zero-point terms. Each member has the fastest of its searched reactions, by transition-state theory at 250 °C and 10 Pa, so the sort can change along the series. A product can fall back until its by-product leaves, or until a further step uses it up, which is assumed to take a second. An H atom that splits off an arriving molecule on a metal is assumed not to return. The layer is one packing in a small periodic cell, on an ideal slab, and a missing molecule repeats in every cell. A real layer has a range of gaps, and boundaries and dirt, and can spread aside to make room. A co-reactant can also change it, as by hydrolysing a silane's remaining ligands. So these numbers don't say whether a real film grows. No barrier in a layer has been checked against a measurement. Forty cases on layers were searched again, from another seed and with twice the effort. In r²SCAN+rVV10, 76 bound states moved by 0.06 eV on average (5% of the binding), and three were lower by 0.2 to 0.9 eV. 126 reactions' tops moved by 0.15 eV (13% of their mean distance from the gas's level): 12 were lower by 0.2 to 1.3 eV, and 14 higher by 0.2 to 1.0. So the fastest rate at 250 °C moved over a hundredfold on 17 of 75 faces. Both searches share their potentials and their rules for sites, and can miss the same path. These are calculated steps on ideal slabs, and no forecast of whether or where a film grows, even where the methods agree. A rule that we built on such steps called 22 of 50 published cases of selective deposition rightly (44%), where always saying “no selectivity” gets 25."], "members": [{"member": "Mo(CO)₆ [hexacarbonylmolybdenum]", "note": "Mo(CO)₆ → Mo(CO)₅* + CO.", "r²SCAN+rVV10": 0.61, "rev-vdW-DF2": 0.77, "optB88-vdW": 0.44, "HSE06-D3(BJ)": 0.65, "ωB97M-V": 0.65}, {"member": "MoCl₅ [molybdenum pentachloride]", "note": "O–H* + MoCl₅ → O–MoCl₄* + HCl.", "r²SCAN+rVV10": -1.2, "rev-vdW-DF2": -1.04, "optB88-vdW": -1.31, "HSE06-D3(BJ)": -1.34}, {"member": "MoO₂Cl₂ [dichlorodioxomolybdenum]", "note": "O–H* + MoO₂Cl₂ → O–MoO₂Cl* + HCl.", "r²SCAN+rVV10": -0.77, "rev-vdW-DF2": -0.6, "optB88-vdW": -0.8, "HSE06-D3(BJ)": -0.85, "ωB97M-V": -0.66}], "agreement": {"margin": 0.1, "all methods": {"on_each_member's_sign": {"agree": 3, "disagree": 0}, "on_each_pair's_order": {"agree": 3, "disagree": 0}}, "rev-vdW-DF2 against r²SCAN+rVV10": {"on_each_member's_sign": {"agree": 3, "disagree": 0}, "on_each_pair's_order": {"agree": 3, "disagree": 0}, "mean_difference": 0.163, "mean_absolute_difference_as_percent_of_the_mean_size": 19.0, "mean_absolute_difference_in_changes_between_members_as_percent_of_their_mean_size": 0.6}, "optB88-vdW against r²SCAN+rVV10": {"on_each_member's_sign": {"agree": 3, "disagree": 0}, "on_each_pair's_order": {"agree": 3, "disagree": 0}, "mean_difference": -0.103, "mean_absolute_difference_as_percent_of_the_mean_size": 12.0, "mean_absolute_difference_in_changes_between_members_as_percent_of_their_mean_size": 7.7}, "HSE06-D3(BJ) against r²SCAN+rVV10": {"on_each_member's_sign": {"agree": 3, "disagree": 0}, "on_each_pair's_order": {"agree": 3, "disagree": 0}, "mean_difference": -0.06, "mean_absolute_difference_as_percent_of_the_mean_size": 10.1, "mean_absolute_difference_in_changes_between_members_as_percent_of_their_mean_size": 9.9}, "ωB97M-V against r²SCAN+rVV10": {"on_each_member's_sign": {"agree": 2, "disagree": 0}, "on_each_pair's_order": {"agree": 1, "disagree": 0}, "mean_difference": 0.075, "mean_absolute_difference_as_percent_of_the_mean_size": 10.9, "mean_absolute_difference_in_changes_between_members_as_percent_of_their_mean_size": 5.1}}}]}